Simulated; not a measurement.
{"property": "how strain changes a point defect's energies", "host": "zinc-blende GaSb", "formula": "GaSb", "defect": "S on a site of Sb", "symbol": "S_Sb", "method": "Plane-wave PAW DFT, in a supercell of 256 sites with one k-point away from Γ, Gaussian smearing of 0.01 eV and no symmetry, at 0 K and without vibrations, dispersion or spin–orbit coupling. Each charge starts from its own lowest site, structure and spin, which a search of many sites, rebonded shapes and random moves had found in r²SCAN and HSE06, without strain. HSE06 relaxed the atoms to 0.005 eV/Å without strain, and to 0.01 at each strain of the series. DD-r²SCAN and r²SCAN each moved the atoms again, without strain. Each method has its own lattice and elastic constants, and its cutoff's middle is 390 eV in HSE06, 450 eV in DD-r²SCAN and 450 eV in r²SCAN. DD-r²SCAN is a dielectric-dependent global hybrid on r²SCAN, whose 6.5% of exact exchange is the inverse of r²SCAN's optical permittivity. Each relaxed cell was searched for lower electronic states. A strained one starts from the unstrained structure and magnetic order, so another form may come lower under strain. Dipoles come from the stress less the perfect supercell's, averaged over the defect's own symmetry. Charged formation energies have Kumagai and Oba's correction, with r²SCAN's static permittivity and its slope in the strain. Their dipoles take the band edge's own slope, in place of the program's estimated offset.", "known_error": "Against measurements, and as a share of their mean size, HSE06 missed the volumes of 12 dopants in Si, Ge, GaAs and diamond by 20% on average, the pressure shifts of 16 levels in Si, Ge, GaAs and InP by 19%, and the traceless dipoles of 6 defects in Si and diamond by 26%, with every clear sign right. Most of those levels' shifts are largely the band's own. No other host was checked, and so no oxide or nitride.", "definitions": "Strain and stress are positive in tension. The conventional cell's a lies along x and its b in the plane of x and y, and tensors are listed as xx, yy, zz, yz, xz and xy. The elastic dipole is minus the formation energy's slope in the strain, with the atoms' chemical potentials fixed. The relaxation volume is that energy's slope in the pressure, where 1 Å³ is 6.24 meV/GPa. It's the crystal's change of volume at a fixed number of sites. An atom's listed neighbours are only its nearest, and may leave out bonds that are over about a tenth longer. A charged defect's values depend on where its electrons go, and have the Fermi level tied to the valence band's top unless they name the conduction band. Where a strain splits either edge, dipoles and slopes take its mean, while the series takes the highest valence state and the lowest conduction one. Under biaxial strain the crystal is a film on the named plane with a free face, and under uniaxial stress a bar along the named direction with free sides, both by linear elasticity.", "notes": [], "host_crystal": {"space_group": "F-43m", "a_b_c_Å": {"HSE06": [6.141, 6.141, 6.141], "DD-r²SCAN": [6.122, 6.122, 6.122], "r²SCAN": [6.132, 6.132, 6.132]}, "volume_per_atom_Å3": {"HSE06": 28.94, "DD-r²SCAN": 28.68, "r²SCAN": 28.82}, "bulk_modulus_GPa": {"HSE06": 54, "DD-r²SCAN": 55, "r²SCAN": 54}, "elastic_constants_in_HSE06_GPa": {"C11": 87, "C12": 37, "C44": 44}, "band_gap_eV": {"HSE06": 0.73, "DD-r²SCAN": 0.73, "r²SCAN": 0.42}, "gap_under_pressure_meV_per_GPa": {"HSE06": 153.1, "DD-r²SCAN": 145.1, "r²SCAN": 141.1}, "dipole_to_add_per_unit_charge_for_the_conduction_band_in_HSE06_eV": [8.2, 8.2, 8.2, 0.0, 0.0, 0.0]}, "states": [{"charge": 1, "net_spin_μB": 0, "structure_in_HSE06": {"point_group_within_0.04_Å": "-43m", "in_words": "One S has 4 Ga at 2.55 to 2.56 Å, and lies on a site of Sb, which in the perfect crystal has 4 neighbours at a mean 2.66 Å.", "nearest_atoms_Å": ["S 0.00 0.00 0.00", "Ga 1.47 -1.47 -1.47", "Ga -1.47 1.47 -1.47", "Ga -1.48 -1.48 1.47", "Ga 1.47 1.47 1.47"]}, "Bader_charges_and_volumes_in_HSE06": "S -0.98 e and 30.7 Å³; the perfect host's Ga +0.44 e and 20.6 Å³; the perfect host's Sb -0.44 e and 37.3 Å³", "elastic_dipole_eV": {"HSE06": [-4.1, -4.1, -4.1, 0.0, 0.0, 0.0], "DD-r²SCAN": [-4.1, -4.1, -4.1, 0.0, 0.0, 0.0], "r²SCAN": [-3.9, -3.9, -3.9, 0.0, 0.0, 0.0]}, "relaxation_volume_Å3": {"HSE06": -12.2, "DD-r²SCAN": -11.9, "r²SCAN": -11.7}, "relaxation_volume_with_the_Fermi_level_at_the_conduction_band_Å3": {"HSE06": 12.3, "DD-r²SCAN": 11.4, "r²SCAN": 10.9}, "slopes_of_the_formation_energy": {"meV_per_%_of_biaxial_strain": {"(0 0 1)": {"HSE06": 47, "DD-r²SCAN": 47, "r²SCAN": 45}}, "meV_per_%_of_strain_under_uniaxial_stress": {"[1 1 0]": {"HSE06": 23, "DD-r²SCAN": 23, "r²SCAN": 22}}}}], "agreement_of_the_methods": "Each of the defect's volumes and slopes has 3 methods. Of the 4 that aren't close to zero, they agree on every sign, and their range is a median 5% of the largest size.", "series_in_HSE06": {"hydrostatic_pressure": {"volume_change_%": [-1.5, 0.0, 1.5], "pressure_GPa": [0.83, 0.0, -0.77], "band_gap_eV": [0.858, 0.734, 0.612], "charge_+1": {"change_in_formation_energy_meV": [-63, 0, 59], "the_same_at_the_conduction_band_meV": [61, 0, -63], "mean_distance_from_S_to_its_4_nearest_Ga_Å": [2.535, 2.553, 2.571]}}, "biaxial_strain_on_(0 0 1)": {"strain_%": [-2.0, -1.0, 0.0, 1.0, 2.0], "stress_GPa": [-2.0, -0.96, 0.0, 0.9, 1.73], "volume_change_per_unit_strain": 1.16, "band_gap_eV": [0.836, 0.788, 0.734, 0.565, 0.399], "rise_of_the_valence_top_beyond_its_mean_slope_meV": [84, 40, 0, 73, 143], "what_spin–orbit_coupling_would_add_to_that_rise_meV": [4, 1, 0, -33, -59], "charge_+1": {"change_in_formation_energy_meV": [-25, -10, 0, 117, 224], "the_same_at_the_conduction_band_meV": [77, 43, 0, -52, -112], "mean_distance_from_S_to_its_4_nearest_Ga_Å": [2.526, 2.54, 2.553, 2.568, 2.582]}}, "uniaxial_stress_along_[1 1 0]": {"strain_%": [-1.0, 0.0, 1.0], "stress_GPa": [-0.93, 0.0, 0.88], "volume_change_per_unit_strain": 0.56, "band_gap_eV": [0.717, 0.734, 0.653], "rise_of_the_valence_top_beyond_its_mean_slope_meV": [61, 0, 34], "what_spin–orbit_coupling_would_add_to_that_rise_meV": [-27, 0, -6], "charge_+1": {"change_in_formation_energy_meV": [36, 0, 55], "the_same_at_the_conduction_band_meV": [19, 0, -26], "mean_distance_from_S_to_its_4_nearest_Ga_Å": [2.548, 2.553, 2.56]}}}, "run_times": ["HSE06 relaxation and search for lower states of the perfect supercell, in the DFT code (256 atoms): 101 s on one H100.", "HSE06 relaxation and search for lower states, in the DFT code (256 atoms): 110 s on one H100.", "HSE06 relaxations and searches for lower states under strain of the perfect supercell, in the DFT code, 3 runs (256 atoms): 193 to 376 s each on one H100.", "HSE06 relaxations and searches for lower states under strain, in the DFT code (256 atoms): 795 s on one H100.", "DD-r²SCAN relaxation and search for lower states of the perfect supercell, in the DFT code (256 atoms): 137 s on one H100.", "DD-r²SCAN relaxation and search for lower states, in the DFT code (256 atoms): 129 s on one H100.", "r²SCAN relaxation and search for lower states of the perfect supercell, in the DFT code (256 atoms): 336 s on 32 vCPUs (Intel Xeon).", "r²SCAN relaxation and search for lower states, in the DFT code (256 atoms): 719 s on 32 vCPUs (Intel Xeon Platinum 8488C)."]}